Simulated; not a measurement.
{"formula": "RbAg2AuS2", "space_group": "C2/m", "property": "effective masses", "method": {"name": "r²SCAN+rVV10 without spin–orbit coupling or phonons, as the bare bands' conductivity masses, averaged over each edge's carriers at 300 K", "program": "The DFT code and BoltzTraP2 26.3.1", "known_error": "In our tests against HSE06 with spin–orbit coupling, r²SCAN's mean masses were 8% off for the electrons of 12 semiconductors and 13% off for the holes of nine, which were mostly too light."}, "notes": ["A carrier's mass is the harmonic mean over directions.", "The distance to the next band is the least at one k-point, among the states within 0.1 eV of the edge.", "Spin–orbit coupling on its heavy atoms can change the masses markedly.", "Coordinates of k are in the reciprocal axes of the conventional cell.", "The remaining notes are on the crystal's structure and ground state.", "r²SCAN+rVV10 puts Cu's and Ag's filled d levels too high, so such a compound's gap is typically 0.6 to 1.1 eV too narrow, and can close."], "structure": {"cell": {"a": 10.365, "b": 5.764, "c": 5.318, "beta": 91.91}, "sites": [["Rb", "2a", 0, 0, 0], ["Ag", "4f", 0.25, 0.25, 0.5], ["Au", "2d", 0, 0.5, 0.5], ["S", "4i", 0.3366, 0, 0.1873]], "relaxed_in": "r²SCAN+rVV10", "starting_structure": "a guess, made by putting other elements into another crystal's structure, and relaxing or resizing it with learned potentials"}, "values": {"electron_mass_mₑ": 0.47, "electron_masses_by_direction_mₑ": {"at 11° from the normal to the bc plane": 0.35, "across that direction": 0.57}, "electron_density_of_states_mass_mₑ": 0.71, "effective_density_of_conduction_states_at_300_K_per_cm3": 1.5e+19, "conduction_bottom_at": "near k = (0.04, 0, −0.11)", "distance_to_the_next_conduction_band_eV": 0.62, "hole_mass_mₑ": 0.55, "hole_masses_by_direction_mₑ": {"along b": 0.4, "at 8° from [101]": 0.45, "at 28° from [10−1]": 1.5}, "hole_density_of_states_mass_mₑ": 0.61, "effective_density_of_valence_states_at_300_K_per_cm3": 1.2e+19, "valence_top_at": "zone-boundary point k = (0, 0, 0.5)", "distance_to_the_next_valence_band_eV": 0.15}, "ground_state": {"method": "r²SCAN+rVV10", "program": "dft", "energy_above_hull_meV_per_atom": 20, "magnetic_order": "none"}, "run_times": {"this_property": ["r²SCAN+rVV10 single point with band energies (6 atoms, 72 k-points, bands at 95 k-points): 15 s on 4 vCPUs (Intel Xeon).", "r²SCAN+rVV10 single point with band energies, 4 runs (6 atoms, 72 k-points): from 8 s (bands at 244 k-points) to 12 s (bands at 289 k-points) on 16 vCPUs (Intel Xeon), summing to 36 s.", "BoltzTraP2, band interpolation and Boltzmann transport (6 atoms, 3 bands, 588 irreducible k-points): 10 s on 4 vCPUs (AMD EPYC).", "Together these used 11 vCPU-minutes."]}}